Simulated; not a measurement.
{"film": "amorphous Sn–Zn oxide (Sn:Zn = 2:1)", "defect": "an oxygen vacancy", "series": "Oxygen vacancies in amorphous Sn–Zn oxide (Sn:Zn = 2:1), from site to site", "method": "Plane-wave PAW DFT in our DFT code, at the one k-point (¼, ¼, ¼) and at the film's own fixed lattice. r²SCAN found the structures, with the middle of a smooth cutoff at 330 eV in the searches and then at 540 eV. HSE06, DD-PBE0 and HISS are single points at those structures, at 510 eV. DD-PBE0 has 1/ε∞ = 0.261 of exact exchange, by the film's calculated ε∞, and HISS is a double range-separated hybrid. An even number of electrons was relaxed without spin, and then tested for a lower magnetic state in r²SCAN, but in the hybrids only at saddles with a narrow gap. \"HSE06, relaxed\" is no single point, but has each structure converged again in HSE06. At each charge DFT relaxed starting structures about the site, and for a full shell that stayed there a learned potential proposed more. The lowest form at the site was taken, which needn't be the lowest in the cell. Where hops were searched, it then settled, step by step, into any lower minimum that it reaches with its electrons kept, either over less than 0.2 eV or, if that minimum is no hop away, by a way no higher than its lowest hop. Values are for the settled form unless they say otherwise. A vacancy lies at that O site of the perfect film which is left over when all O are matched to those by the least movement, so it can move while trapped electrons stay on some of the same metals. An ionised one often settles at another site, and its main level then includes that move. Annealing, which wasn't done, would let an ionised one find lower sites and the glass close up further about it, and so raise its levels. Where no other start held two electrons, some moved metals or an O by 1 to 3 Å to make room for them, and how fast such a form arises is unknown. A hop moves an O or H by over 1.5 Å to another site, or changes what an H is bonded to. It keeps any trapped electrons at every minimum and saddle on its way, and in r²SCAN has a barrier back of at least 0.15 eV. Its barrier is r²SCAN's highest saddle over the start, with no zero-point energy or correction for images. Where it has several, those within 0.1 eV of that one were tested too, and some lower ones, as where its prefactor is large. Its rate adds the waiting time over any of them that lengthens the wait by a quarter or more in some method. An untested one may still be the slowest. A rate is along that one way, and counts no time in any minimum but the start. A hop's end may fall further. A single hop may be undone, so these aren't the activation energies of diffusion. Climbing-image nudged elastic bands (NEBs) ran towards the likeliest neighbouring minima. A saddle was sought at each hump, and any that converged was relaxed down both sides, until saddles, or NEBs with no hump, joined the two ends, or a few rounds had run. The lowest hops found are given, with each sort of end in turn. Rates are from harmonic transition-state theory with quantum modes and no thermal expansion, times Skodje and Truhlar's tunnelling factor for a parabolic barrier. A prefactor is one saddle's rate divided by exp(−barrier/kT), so it includes the zero-point energy, which the barrier leaves out. Every method's rate has r²SCAN's prefactor, in which any other mode within 15 cm⁻¹ of zero counts as 15. The modes are the whole cell's, at the lower cutoff. Structures and charges are r²SCAN's. A metal counts as bonded to O and to H within 2.6 and 2.35 Å for Sn and 2.5 and 2.25 Å for Zn. A bond to O is broken or made if it passes that by 0.15 Å on both sides. Coordinates are in Å from the O, the vacant site, the H or the middle of two H.", "film's_making": "The film is modelled by 6 cubic and periodic cells of 152 atoms, with no surface and no hydrogen of their own. They're fully oxidised (Sn at +4, Zn at +2), so no cation dopes them, and they have no carriers. A learned potential cooled each from a melt, at 30 K/ps from 1,900 to 700 K, at no pressure. Its cations began mixed at random, and cells so small can't show whether they would separate. r²SCAN relaxed the cells to zero pressure, though a cube keeps a shear stress, mostly of 1 to 2 GPa, and aged them: it put a vacancy (neutral, and +2) or a proton at each O, or a hydride beside each metal atom, relaxed, undid that and relaxed again, and kept forms that were over 0.04 eV lower with no O–O or metal–metal bond. A wider search can still find lower ones. A sputtered or ALD film isn't made so, and its structure may differ.", "known_errors": "A random sample of defects was repeated, across some tens of amorphous oxides of In or Sn with various other cations. At the same structures, 55 r²SCAN barriers differed in VASP by 0.04 eV (root mean square; 5% of their mean). Against the RPA at the same structures, 227 barriers differed by 14% of their mean in r²SCAN, 8% in HSE06, 7% in DD-PBE0 and 18% in HISS (root mean squares). On average r²SCAN's were 7% lower, and HISS's 7% higher. The following tests are of the same methods in amorphous In–Ga–Zn oxides, and not in this film. At 34 sites r²SCAN's search was repeated with twice the effort and another seed. Of their 50 lowest barriers, 37 stayed within 0.05 eV. The rest moved by a median of 24%, and three several-fold, mostly as the defect began in another form. At the full cutoff and with opposite finite differences, 12 hops' r²SCAN prefactors moved by 0.08 of a decade (root mean square; 20%), but the harmonic approximation itself wasn't tested. Converged again in cells eight times as large, in r²SCAN at the lower cutoff, 61 barriers moved by 0.10 eV (root mean square; 12% of their mean), and most where the defect rearranges the film widely. Nine more had saddles whose filled level lay over r²SCAN's conduction edge or within 0.3 eV of it, and at least four of those ionised. Even with their electrons kept at the defect, the nine fell by 25% on average (17% in HSE06 at those structures), and two by over 75%. ", "lab_check": "Nothing that this method gives for defects in this film has been checked against measurements. Against six measured amorphous oxides with Sn or Mg, HSE06's gaps were on average 31% too narrow, and HISS's and DD-PBE0's 12 and 15% off (root mean squares). What follows is of the same method in oxides of In, Ga and Zn alone. We found no measured barrier or rate that is known to be this defect's, so these values are unchecked. Models of films' anneals and transistors' drift that were built on like calculations have missed their tests against measurements.", "cell": {"atoms": "Sn38 Zn19 O95", "side_Å": 12.49, "film's_density_g/cm³": 6.33}, "site": "cell 1, site 100 (Sn2Zn), an O that was chosen at random, apart from its cell's others", "charges": [{"charge": "+2", "start": {"vacant_O_site_in_the_perfect_film,_which_isn't_the_chosen_one": {"its_metals_(and_how_many_O_each_has)": "Sn at 1.96 Å (5 O), Zn at 1.97 Å (4 O), Sn at 2.26 Å (7 O)", "Bader_charge_e": -1.26, "electron's_potential_energy_over_the_mean_at_O_eV": 0.44}}, "search": "23 relaxations at neighbouring places, 38 NEBs and 44 saddles", "hops": [{"hop": "the vacancy moves", "saddles_on_the_way": 1, "film's_change": {"furthest_move": "O by 1.67 Å", "move_over_0.5_Å": "2 O and 1 Zn", "bonds_broken": "2 Zn–O", "bonds_made": "1 Sn–O and 3 Zn–O"}, "saddle": {"its_unstable_mode_moves_most": "O", "moving_O's_metals": "Sn at 1.97 Å (4 O), Sn at 2.00 Å (5 O)", "atoms_within_3.5_Å_of_the_moving_O_xyz": "O 0.00 0.00 0.00; Sn -1.39 0.32 -1.35; Sn 0.44 -1.46 1.29; O 1.91 -0.32 1.93; Zn 1.47 -1.23 -1.99; O -0.45 -0.87 -2.59; O -1.51 -1.21 2.01; O -2.94 -0.77 -0.64; O 2.36 2.05 -0.41; Zn 0.83 2.63 -1.67; O -1.08 2.07 -2.27; O 1.70 1.18 -2.73; O 1.48 -3.03 0.59; Sn -3.22 -0.29 1.31; Zn -0.87 2.28 2.51", "imaginary_wavenumber_cm⁻¹": 79}, "end": {"metals_about_the_emptied_site": "Sn2Zn"}, "end_over_the_start_eV": {"r²SCAN": 0.01, "HSE06": -0.02, "DD-PBE0": -0.03, "HISS": -0.11, "HSE06, relaxed": -0.03}, "barrier_eV": {"r²SCAN": 0.4, "HSE06": 0.38, "DD-PBE0": 0.38, "HISS": 0.4, "HSE06, relaxed": 0.38}, "barrier's_range_across_methods": {"eV": 0.02, "percent_of_their_mean": 6}, "zero-point_change_eV": -0.01, "rates": {"100 °C": {"prefactor_THz": 9.2, "log10_of_the_rate_per_second": {"r²SCAN": 7.5, "HSE06": 7.8, "DD-PBE0": 7.8, "HISS": 7.6, "HSE06, relaxed": 7.8}, "range_in_decades": 0.3}, "250 °C": {"prefactor_THz": 9.1, "log10_of_the_rate_per_second": {"r²SCAN": 9.1, "HSE06": 9.3, "DD-PBE0": 9.3, "HISS": 9.1, "HSE06, relaxed": 9.3}, "range_in_decades": 0.2}, "400 °C": {"prefactor_THz": 9.1, "log10_of_the_rate_per_second": {"r²SCAN": 9.9, "HSE06": 10.1, "DD-PBE0": 10.1, "HISS": 10.0, "HSE06, relaxed": 10.1}, "range_in_decades": 0.2}}}, {"hop": "the vacancy moves", "saddles_on_the_way": 2, "film's_change": {"furthest_move": "O by 2.62 Å", "move_over_0.5_Å": "6 O, 3 Zn and 1 Sn", "bonds_broken": "5 Sn–O and 5 Zn–O", "bonds_made": "5 Sn–O and 3 Zn–O"}, "saddle": {"its_unstable_mode_moves_most": "O", "moving_O's_metals": "Zn at 1.89 Å (3 O), Sn at 2.11 Å (6 O)", "atoms_within_3.5_Å_of_the_moving_O_xyz": "O 0.00 0.00 0.00; Zn -0.50 -1.28 1.30; Sn -1.59 0.07 -1.38; O 1.16 0.93 -2.10; O -2.30 -1.15 0.49; Sn -0.02 1.49 2.18; Sn 1.83 -0.93 -1.72; O 2.92 0.01 -0.32; O -1.28 2.17 -1.52; O 1.46 0.24 2.72; O -1.67 0.47 2.78; O -1.92 -1.79 -2.03; Sn 2.50 1.95 -0.99; O 0.16 3.22 1.21; Zn 3.03 -0.08 1.69", "imaginary_wavenumber_cm⁻¹": 183}, "end": {"metals_about_the_emptied_site": "Sn2Zn2"}, "end_over_the_start_eV": {"r²SCAN": -0.48, "HSE06": -0.54, "DD-PBE0": -0.56, "HISS": -0.66, "HSE06, relaxed": -0.56}, "barrier_eV": {"r²SCAN": 1.06, "HSE06": 1.09, "DD-PBE0": 1.09, "HISS": 1.11, "HSE06, relaxed": 1.07}, "barrier's_range_across_methods": {"eV": 0.04, "percent_of_their_mean": 4}, "zero-point_change_eV": 0.0, "rates": {"100 °C": {"prefactor_THz": 70.0, "log10_of_the_rate_per_second": {"r²SCAN": -0.5, "HSE06": -0.8, "DD-PBE0": -0.8, "HISS": -1.1, "HSE06, relaxed": -0.6}, "range_in_decades": 0.6}, "250 °C": {"prefactor_THz": 81.0, "log10_of_the_rate_per_second": {"r²SCAN": 3.7, "HSE06": 3.4, "DD-PBE0": 3.4, "HISS": 3.3, "HSE06, relaxed": 3.6}, "range_in_decades": 0.4}, "400 °C": {"prefactor_THz": 86.0, "log10_of_the_rate_per_second": {"r²SCAN": 6.0, "HSE06": 5.8, "DD-PBE0": 5.8, "HISS": 5.7, "HSE06, relaxed": 5.9}, "range_in_decades": 0.3}}}, {"hop": "the vacancy moves", "saddles_on_the_way": 2, "film's_change": {"furthest_move": "O by 2.58 Å", "move_over_0.5_Å": "3 O", "bonds_broken": "4 Sn–O and 4 Zn–O", "bonds_made": "3 Sn–O and 4 Zn–O"}, "saddle": {"its_unstable_mode_moves_most": "O", "moving_O's_metals": "Zn at 2.00 Å (4 O), Sn at 2.05 Å (5 O), Sn at 2.54 Å (5 O), Sn at 2.58 Å (6 O)", "atoms_within_3.5_Å_of_the_moving_O_xyz": "O 0.00 0.00 0.00; Zn 1.38 -0.48 1.36; Sn 0.63 1.54 -1.18; Sn -1.47 0.96 1.84; Sn 0.01 -1.44 -2.14; O -0.44 0.46 -2.52; O -0.07 -0.23 2.59; O 1.45 2.29 0.44; O -1.80 -1.64 -1.33; Zn -2.00 -2.04 0.49; O 1.57 -2.39 1.11; O -1.42 2.70 0.84", "imaginary_wavenumber_cm⁻¹": 180}, "end": {"metals_about_the_emptied_site": "Sn3Zn"}, "end_over_the_start_eV": {"r²SCAN": 0.79, "HSE06": 0.7, "DD-PBE0": 0.69, "HISS": 0.62, "HSE06, relaxed": 0.69}, "barrier_eV": {"r²SCAN": 1.09, "HSE06": 1.06, "DD-PBE0": 1.06, "HISS": 1.02, "HSE06, relaxed": 1.05}, "barrier's_range_across_methods": {"eV": 0.07, "percent_of_their_mean": 6}, "zero-point_change_eV": 0.01, "rates": {"100 °C": {"prefactor_THz": 14.0, "log10_of_the_rate_per_second": {"r²SCAN": -1.6, "HSE06": -1.1, "DD-PBE0": -1.1, "HISS": -0.6, "HSE06, relaxed": -1.1}, "range_in_decades": 0.9}, "250 °C": {"prefactor_THz": 15.0, "log10_of_the_rate_per_second": {"r²SCAN": 2.7, "HSE06": 3.0, "DD-PBE0": 3.0, "HISS": 3.4, "HSE06, relaxed": 3.0}, "range_in_decades": 0.6}, "400 °C": {"prefactor_THz": 16.0, "log10_of_the_rate_per_second": {"r²SCAN": 5.1, "HSE06": 5.3, "DD-PBE0": 5.3, "HISS": 5.6, "HSE06, relaxed": 5.3}, "range_in_decades": 0.5}}}]}, {"charge": "0", "start": {"vacant_O_site_in_the_perfect_film": {"its_metals_(and_how_many_O_each_has)": "Sn at 2.01 Å (5 O), Zn at 2.02 Å (4 O), Sn at 2.03 Å (6 O)", "Bader_charge_e": -1.3, "electron's_potential_energy_over_the_mean_at_O_eV": -0.05}, "trapped_electrons": {"of_the_highest_filled_level": "Sn with 4 O has 19% (and gains 0.76 e), Sn with 5 O has 10% (and gains 0.46 e)", "closest_of_those_metals": "Sn–Sn at 3.32 Å, against 3.66 in the perfect film"}}, "search": "13 relaxations at neighbouring places, 19 NEBs and 20 saddles", "ionising": "It can give electrons to the conduction band. In r²SCAN the lowest such way found has its top 1.11 eV over the start. That is only an upper bound, and has no rate, since the band lies well over its true edge at this k-point.", "hops": "None with a converged saddle and its electrons trapped all the way was found within about 3.5 eV, which doesn't show that there is none.", "notes": ["The search went on past any minimum in which its electrons stayed on the same two metals, or in the same lone pair of a Sn, Sb or Ge, and counted that as its own site."]}], "note_on_the_runs": "A run of rough relaxations has up to four, with the time of all and the steps of the longest.", "run_times": ["rough r²SCAN relaxations of a search, in our DFT code, 11 runs (151 atoms): 65 to 1,115 s each on 4 vCPUs (AMD EPYC, Intel Xeon).", "rough r²SCAN bands, with their saddles and descents, in our DFT code, 57 runs (151 atoms): 118 to 3,067 s each on 4 vCPUs (AMD EPYC, Intel Xeon).", "r²SCAN saddle search and single point, in our DFT code, 6 runs (151 atoms): 169 to 990 s each on 8 vCPUs (AMD EPYC, Intel Xeon).", "single points in HSE06, DD-PBE0, HISS, with the search for lower states, in our DFT code, 6 runs (151 atoms): 34 to 48 s each on one H100.", "HSE06 saddle search and single point, in our DFT code, 3 runs (151 atoms): 26 to 37 s each on one H100.", "r²SCAN relaxation and single point, in our DFT code, 3 runs (151 atoms): 362 to 408 s each on 8 vCPUs (Intel Xeon).", "HSE06 relaxation and single point, in our DFT code, 3 runs (151 atoms): 21 to 27 s each on one H100.", "the whole cell's rough r²SCAN force constants, by finite differences, in our DFT code, 4 runs (151 atoms): 128 to 153 s each on one H100."]}